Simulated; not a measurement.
{"formula": "Tl4AtBr3", "space_group": "Cmmm", "property": "orbital make-up of the electronic states", "method": {"name": "r²SCAN+rVV10, with Löwdin's projections of the states", "program": "our DFT code", "known_error": "In our tests on 61 crystals, our DFT code and VASP agreed within 0.05 eV on a centre and 1 point on a share nine times in ten, but another choice of orbitals often changes a share by 10 to 60% of itself, and typically moves a centre by 0.1 eV, or by 0.3 for an early metal's d and 0.7 for a metal's p."}, "notes": ["Our DFT code projects the states on free atoms' orbitals, made orthogonal by Löwdin's method, and our own script averages over energy, so counts and shares are approximate.", "A shell's centre is the mean energy of the middle 80% of its filled states, over all its element's atoms, and its marks are the means around their 10% and 90% points. Its count includes its share of the bonds, so a formally empty shell has one too.", "Energies are from the valence-band top, and states are counted down to −17 eV. A shell may have gaps between its marks, so its centre is a mean and needn't be a level. Weight in a distant band can pull a mark far out, and the centre too.", "The shares of the highest filled and the lowest empty state are means over any states that are degenerate with them. Those within 0.3 eV can differ, since a flatter band nearby can outweigh that state.", "The rest of the states lies in shells that aren't named, such as most elements' outer s, or in no orbital, as between the atoms.", "These states are calculated without spin–orbit coupling, which would split At 6p, Br 4p and Tl 6p.", "The remaining notes are on the crystal's structure and ground state.", "Nearly all the compounds of At from which the hull is built are copies of like elements' compounds, so a missing competing phase is likelier than usual.", "Spin–orbit coupling, left out unless a result names it, is strong in At. In our r²SCAN tests it raised four astatides' formation energies by 0.2 eV per At atom, lowered KAtF₄'s by as much, and narrowed the astatides' gaps by up to 0.9 eV.", "Without spin–orbit coupling, the gap in r²SCAN+rVV10 of a halide of Tl or Pb is typically about 10% too narrow.", "With spin–orbit coupling a gap in r²SCAN+rVV10 is usually too narrow, so it needn't be nearer the real one than the gap without."], "values": {"filled_shells": {"Tl 6s": {"electrons_per_atom": 2.0, "centre_eV": -4.25, "lower_mark_eV": -5.4, "upper_mark_eV": -0.8}, "Tl 6p": {"electrons_per_atom": 0.9, "centre_eV": null, "lower_mark_eV": null, "upper_mark_eV": -1.3}, "At 6p": {"electrons_per_atom": 5.1, "centre_eV": -1.59, "lower_mark_eV": -4.0, "upper_mark_eV": -0.6}, "Br 4p": {"electrons_per_atom": 5.4, "centre_eV": -2.23, "lower_mark_eV": -4.0, "upper_mark_eV": -1.1}}, "shares_within_0.3_eV_of_the_valence_band_top_percent": {"Tl 6s": 33, "Br 4p": 32, "At 6p": 31, "Tl 6p": 4, "the rest": 1}, "shares_within_0.3_eV_of_the_conduction_band_bottom_percent": {"Tl 6p": 83, "Br 4p": 2, "Tl 6s": 1, "the rest": 14}, "shares_of_the_highest_filled_state_percent": {"At 6p": 35, "Tl 6s": 35, "Br 4p": 28, "Tl 6p": 1, "the rest": 1}, "shares_of_the_lowest_empty_state_percent": {"Tl 6p": 86, "the rest": 14}}, "structure": {"cell": {"a": 9.446, "b": 13.449, "c": 4.782}, "sites": [["Tl", "4g", 0.234, 0, 0], ["Tl", "4j", 0, 0.2424, 0.5], ["At", "2c", 0.5, 0, 0.5], ["Br", "2d", 0, 0, 0.5], ["Br", "4e", 0.25, 0.25, 0]], "relaxed_in": "r²SCAN+rVV10", "starting_structure": "a guess, made by putting other elements into another crystal's structure, with its cell estimated from like compounds, by learned potentials and a fit to DFT's volumes"}, "ground_state": {"method": "r²SCAN+rVV10", "program": "our DFT code", "energy_above_hull_meV_per_atom": 39, "magnetic_order": "none"}, "notes_on_the_results": {"notes": ["Part of Tl 6p lies far down, among the s bands, which pull its lower mark down to −14.5 eV, and can pull its centre too, which comes out at −3.97 eV, so neither is given as a value."]}, "run_times": {"this_property": ["Our DFT code, r²SCAN+rVV10 single point with density of states (8 atoms, 96 k-points, 588-point k-mesh for the density of states): 24 s on 16 vCPUs (Intel Xeon)."]}}